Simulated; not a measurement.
{"material": "P6₃/mmc La(0001) on P6₃/mmc MoS₂(0001)", "family": "metals on semiconductors and insulators", "design": {"substrate": "MoS2", "film": "La", "fit": 1}, "method": "One abrupt interface between two stoichiometric slabs in vacuum, at 0 K, with the film strained to the substrate. Each crystal was relaxed beforehand in r²SCAN+rVV10 in VASP. The learned potential PET-MAD ranked its faces and endings, and with D3 chose the arrangement, and but for a ferromagnet set the film's thinning and inner displacements and each slab's far face, which DFT holds as they are. r²SCAN+rVV10 in our DFT code (PAW, 480 eV, dipole correction) relaxed up to 6 Å on each side of the interface, and the same atoms of each slab alone, for up to three pairs of endings. The values are those of the pair with the highest work of separation less what its two cuts cost in the potential. Band edges are those of the unstrained bulk crystals in HSE06, plus any spin–orbit shift from r²SCAN in VASP, lined up by the atoms' potentials in each slab's middle, and followed to the interface along any field there.", "check_against_measurements": {"summary": "The barriers were compared with published measurements on 249 pairs, whatever face was measured and with a pair's two barriers related by its measured gap, and were 0.45 eV off for electrons and 0.53 for holes (root mean square), with the largest misses on wide gaps. Their differences between two substrates under one metal beat predicting none, though for electrons only narrowly without the gaps of over 5 eV, but those between two metals on one substrate didn't: they were 0.44 eV off against 0.38, though 70% of those measured at 0.2 eV or more had the right sign. The works were compared with those of 62 pairs, mostly from liquid drops on ceramics or glass and then raised by 28% (the median by which the solid metals' calculated surface energies exceed their liquids' measured surface tensions), and were 0.76 J/m² too high on average, most of all on nitrides, SiC and diamond, and their differences were worse than predicting none (1.04 against 0.54 J/m²). The dipole is unchecked. Where two metals' barriers were calculated to differ by 0.65 eV or more, the measured difference was typically a third of that, so a ranking of metals is the calculation's, and may not hold in real contacts. The 25 electron barriers that were calculated at 0.6 eV or less, with 1.5 eV or more for holes, were 0.5 eV too low on average. About a fifth of the library was added after this comparison: most of its magnets, ordered alloys and semimetals, every crystal of over 24 atoms, and those with Pr, Nd or a noble gas. Eleven electron barriers with those metals, seven of them Cr's, were then 0.77 eV off, or 0.43 without Cr on BN, which was 2.2 eV too low. Three more were stopped unfinished.", "properties": {"electron barrier": {"bar": "missed, with an error in a change of substrate of 0.63 eV, against a bar of 0.40 and 1.31 for predicting no change", "least_change_taken_as_resolved": "0.65 eV"}, "hole barrier": {"bar": "missed, with an error in a change of substrate of 0.80 eV, against a bar of 0.40 and 1.71 for predicting no change", "least_change_taken_as_resolved": "0.8 eV"}}, "failed": {"a barrier's change between two metals on one substrate": "an error of 0.44 eV, against a bar of 0.40 and 0.38 for predicting no change", "work of separation": "an error in a change of 1.04 J/m², against a bar of 0.45 and 0.54 for predicting no change"}}, "known_limit": "Against measurements of liquid metals on crystals with a gap, this method's works of separation did worse than predicting no change. They are those of ideal, clean faces, and can be many times the measured ones, above all on diamond, SiC and nitrides.", "warnings": ["Nothing tests whether the two crystals would react, or whether this interface could be grown. Other faces, endings or oxygen contents can give very different values."], "caution": "Some of these results are doubtful; see the notes after them.", "substrate": {"formula": "MoS2", "space_group": "P6_3/mmc", "lattice_lengths_A": [3.175, 3.175, 12.402], "face": "(0001)", "cells_in_the_ending": 1, "outer_planes_before_relaxing": "S, Mo at 1.6 Å", "hse06_gap_eV": 1.45, "spin_orbit_coupling_included": true, "bare_ionisation_energy_eV": 5.73, "bare_electron_affinity_eV": 4.29}, "film": {"formula": "La", "space_group": "P6_3/mmc", "lattice_lengths_A": [3.75, 3.75, 11.956], "face": "(0001)", "cells_in_the_ending": 1, "outer_planes_before_relaxing": "La, La at 3.0 Å", "bare_work_function_eV": 3.38}, "fit": "3 cells of La(0001) on 4 of MoS₂(0001), with [01-10] along [11-20], in 34.9 Å² and 60 atoms; the film is strained by −2.2% and −2.2% in the plane and +3.1% along its normal", "values": {"electron_barrier_eV": 0.49, "hole_barrier_eV": 0.95, "work_of_separation_J_per_m2": 1.44, "shortest_distance_across_A": 2.9, "interface_dipole_eV": -1.4}, "standard_errors": {}, "definitions": {"electron_barrier_eV": "The substrate's conduction edge less the Fermi level.", "hole_barrier_eV": "The Fermi level less the substrate's valence edge.", "work_of_separation_J_per_m2": "The energy to part the interface into two relaxed slabs, with the film still strained.", "shortest_distance_across_A": "The shortest distance between an atom of the substrate and one of the film.", "interface_dipole_eV": "How far joining raises the film's levels against the substrate's, from where a common vacuum level puts them."}, "search": ["the learned potential PET-MAD, with D3's dispersion, relaxed 32 placings, and has a work of separation of 1.60 J/m² for this one", "MoS₂ ends, before relaxing and in one cell of its face, in S, Mo at 1.6 Å", "La ends, before relaxing and in one cell of its face, in La, La at 3.0 Å"], "other_endings": [], "bonding": "shortest distance across 2.90 Å (La–S, the film's atom first); contacts within 1.17 times their covalent radii and 0.7 Å of both atoms' shortest: La–S 20.0 per nm² at 2.90–3.18 Å", "structure": {"cell_A": [[6.35, 0.0, 0.0], [-3.175, 5.499, 0.0], [0.0, 0.0, 46.08]], "symbols": "S Mo S S Mo S S Mo S S Mo S S Mo S S Mo S S Mo S S Mo S S Mo S S Mo S S Mo S S Mo S S Mo S S Mo S S Mo S S Mo S La La La La La La La La La La La La", "substrate_atoms": 48, "positions_from_the_learned_potential_A": [[1.59, 0.92, 6.59], [-0.0, 1.83, 8.15], [1.59, 0.92, 9.7], [-0.0, 1.83, 12.75], [1.59, 0.92, 14.31], [-0.0, 1.83, 15.87], [1.59, 0.92, 18.96], [-0.0, 1.83, 20.51], [1.59, 0.92, 22.07], [0.02, 1.82, 25.02], [1.6, 0.91, 26.62], [-0.02, 1.85, 28.18], [-0.0, 3.67, 6.59], [-1.59, 4.58, 8.15], [-0.0, 3.67, 9.7], [-1.59, 4.58, 12.75], [-0.0, 3.67, 14.31], [-1.59, 4.58, 15.87], [-0.0, 3.67, 18.96], [-1.59, 4.58, 20.51], [-0.0, 3.67, 22.07], [-1.58, 4.59, 25.02], [0.01, 3.66, 26.57], [-1.59, 4.53, 28.17], [4.76, 0.92, 6.59], [3.17, 1.83, 8.15], [4.76, 0.92, 9.7], [3.17, 1.83, 12.75], [4.76, 0.92, 14.31], [3.17, 1.83, 15.87], [4.76, 0.92, 18.96], [3.17, 1.83, 20.51], [4.76, 0.92, 22.07], [3.17, 1.82, 25.02], [4.77, 0.91, 26.57], [3.21, 1.86, 28.17], [3.17, 3.67, 6.59], [1.59, 4.58, 8.15], [3.17, 3.67, 9.7], [1.59, 4.58, 12.75], [3.17, 3.67, 14.31], [1.59, 4.58, 15.87], [3.17, 3.67, 18.96], [1.59, 4.58, 20.51], [3.17, 3.67, 22.07], [1.59, 4.58, 25.0], [3.17, 3.67, 26.57], [1.59, 4.59, 28.12], [-1.67, 5.47, 39.49], [2.57, 1.8, 36.62], [-0.24, 2.0, 33.51], [1.57, 0.91, 30.48], [4.68, 1.8, 39.49], [-0.61, 3.64, 36.62], [2.94, 3.74, 33.74], [-1.56, 2.71, 30.74], [1.5, 3.64, 39.49], [2.57, 5.47, 36.62], [2.87, 0.15, 33.27], [1.71, 4.49, 31.08]], "relaxed_positions_A": [[1.59, 0.92, 6.59], [-0.0, 1.83, 8.15], [1.59, 0.92, 9.7], [0.0, 1.83, 12.75], [1.59, 0.92, 14.31], [0.0, 1.83, 15.87], [1.59, 0.92, 18.96], [0.0, 1.83, 20.51], [1.59, 0.92, 22.07], [0.04, 1.83, 25.18], [1.6, 0.94, 26.77], [-0.03, 1.87, 28.37], [-0.0, 3.67, 6.59], [-1.59, 4.58, 8.15], [-0.0, 3.67, 9.7], [-1.59, 4.58, 12.75], [0.0, 3.67, 14.31], [-1.59, 4.58, 15.87], [0.0, 3.67, 18.96], [-1.59, 4.58, 20.51], [0.0, 3.67, 22.07], [-1.56, 4.61, 25.19], [0.03, 3.66, 26.71], [-1.56, 4.55, 28.35], [4.76, 0.92, 6.59], [3.17, 1.83, 8.15], [4.76, 0.92, 9.7], [3.17, 1.83, 12.75], [4.76, 0.92, 14.31], [3.17, 1.83, 15.87], [4.76, 0.92, 18.96], [3.17, 1.83, 20.51], [4.76, 0.92, 22.07], [3.18, 1.82, 25.18], [4.79, 0.92, 26.71], [3.23, 1.86, 28.36], [3.17, 3.67, 6.59], [1.59, 4.58, 8.15], [3.17, 3.67, 9.7], [1.59, 4.58, 12.75], [3.17, 3.67, 14.31], [1.59, 4.58, 15.87], [3.17, 3.67, 18.96], [1.59, 4.58, 20.51], [3.17, 3.67, 22.07], [1.61, 4.59, 25.15], [3.19, 3.67, 26.7], [1.62, 4.58, 28.28], [-2.1, 5.68, 39.79], [2.14, 2.02, 36.92], [-0.06, 1.93, 33.85], [1.56, 0.94, 30.65], [4.25, 2.02, 39.79], [-1.04, 3.85, 36.92], [3.07, 3.69, 33.95], [-1.75, 2.85, 30.85], [1.08, 3.85, 39.79], [2.14, 5.68, 36.92], [3.02, 0.06, 33.84], [1.57, 4.64, 31.18]], "largest_force_eV_per_A": 0.076}, "notes_on_the_results": {"warnings": ["The interface has rearranged, moving an atom of La in La by 1.3 Å. The work includes that, and another search could end elsewhere."]}, "run_times": ["structure search with the learned potential PET-MAD and D3 (60 atoms): 112 s on 16 vCPUs (AMD EPYC).", "r²SCAN+rVV10 potentials and edges of a bulk crystal in our DFT code (6 atoms): 5 s on 16 vCPUs (Intel Xeon).", "HSE06 band edges of a bulk crystal in our DFT code (6 atoms): 6 s on 16 vCPUs (AMD EPYC).", "r²SCAN+rVV10 relaxation of a slab in our DFT code, 2 runs (12 to 60 atoms): 124 to 1,903 s each on 16 vCPUs (AMD EPYC, Intel Xeon).", "r²SCAN+rVV10 single point of a slab in our DFT code, 2 runs (12 to 60 atoms): 75 to 380 s each on 16 vCPUs (AMD EPYC).", "r²SCAN+rVV10 relaxation of a slab in our DFT code (48 atoms): 22 s on 16 vCPUs (AMD EPYC).", "r²SCAN+rVV10 single point of a slab in our DFT code (48 atoms): 46 s on 16 vCPUs (AMD EPYC)."]}